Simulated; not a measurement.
{"series": "Guests in orthorhombic MoN, between the sites", "what_changes": "the guest", "about": "These values are gathered from the members' own records, and the series may have further members that aren't given here. A pair of members is compared in the methods that have both. The methods disagree on it if two put it in opposite orders, each by more than any stated margin, and it's otherwise too close to tell if one is within that margin. Signs are counted likewise. A percentage is null where the mean size is within the margin. Agreement between methods doesn't show that they're right.", "quantities": [{"quantity": "the solution energy from the guest's element, in eV", "methods_and_checks": ["Calculated in the DFT code at 0 K, at r²SCAN's structures, which began from a learned potential's search. The other methods are single points. These solution energies haven't been checked against measurements."], "members": [{"member": "Li", "note": "Its own record lists a doubt.", "r²SCAN": 2.44, "PBEsol": 2.65, "RPBE": 2.61, "optB86b-vdW": 2.55}, {"member": "Be", "note": "Its own record lists a doubt.", "r²SCAN": 2.02, "PBEsol": 2.0, "RPBE": 1.97, "optB86b-vdW": 1.95}, {"member": "Na", "note": "In its lowest form the guest has taken a host atom's site, and pushed that atom out. Its own record lists a doubt.", "r²SCAN": 8.17, "PBEsol": 8.38, "RPBE": 7.79, "optB86b-vdW": 8.08}, {"member": "Mg", "note": "Its own record lists a doubt.", "r²SCAN": 7.21, "PBEsol": 7.28, "RPBE": 6.68, "optB86b-vdW": 7.0}, {"member": "Al", "note": "Its own record lists a doubt.", "r²SCAN": 6.25, "PBEsol": 6.52, "RPBE": 6.15, "optB86b-vdW": 6.25}, {"member": "Si", "note": "Its own record lists a doubt.", "r²SCAN": 6.41, "PBEsol": 6.23, "RPBE": 6.13, "optB86b-vdW": 6.3}, {"member": "Ti", "note": "Its own record lists a doubt.", "r²SCAN": 5.53, "PBEsol": 5.58, "RPBE": 5.23, "optB86b-vdW": 5.38}, {"member": "V", "note": "Its own record lists a doubt.", "r²SCAN": 4.86, "PBEsol": 4.75, "RPBE": 4.6, "optB86b-vdW": 4.65}, {"member": "Cr", "note": "Its own record lists a doubt.", "r²SCAN": 4.82, "PBEsol": 4.03, "RPBE": 4.11, "optB86b-vdW": 4.07}, {"member": "Fe", "note": "Its own record lists a doubt.", "r²SCAN": 4.36, "PBEsol": 3.08, "RPBE": 3.45, "optB86b-vdW": 3.27}, {"member": "Co", "note": "Its own record lists a doubt.", "r²SCAN": 4.3, "PBEsol": 3.42, "RPBE": 3.69, "optB86b-vdW": 3.59}, {"member": "Ni", "note": "Its own record lists a doubt.", "r²SCAN": 4.81, "PBEsol": 4.34, "RPBE": 4.47, "optB86b-vdW": 4.44}, {"member": "Cu", "note": "Its own record lists a doubt.", "r²SCAN": 6.53, "PBEsol": 6.39, "RPBE": 6.36, "optB86b-vdW": 6.4}, {"member": "Zn", "note": "Its own record lists a doubt.", "r²SCAN": 7.79, "PBEsol": 7.19, "RPBE": 7.04, "optB86b-vdW": 7.22}, {"member": "Ga", "note": "In its lowest form the guest has taken a host atom's site, and pushed that atom out. Its own record lists a doubt.", "r²SCAN": 7.78, "PBEsol": 7.2, "RPBE": 7.01, "optB86b-vdW": 7.24}, {"member": "Ge", "note": "In its lowest form the guest has taken a host atom's site, and pushed that atom out. Its own record lists a doubt.", "r²SCAN": 7.44, "PBEsol": 6.88, "RPBE": 6.66, "optB86b-vdW": 6.92}, {"member": "Nb", "note": "In its lowest form the guest has taken a host atom's site, and pushed that atom out. Its own record lists a doubt.", "r²SCAN": 6.92, "PBEsol": 7.13, "RPBE": 6.45, "optB86b-vdW": 6.86}, {"member": "Ru", "note": "Its own record lists a doubt.", "r²SCAN": 7.36, "PBEsol": 6.92, "RPBE": 6.62, "optB86b-vdW": 6.91}, {"member": "Rh", "note": "Its own record lists a doubt.", "r²SCAN": 7.6, "PBEsol": 7.18, "RPBE": 6.93, "optB86b-vdW": 7.19}, {"member": "Pd", "note": "In its lowest form the guest has taken a host atom's site, and pushed that atom out. Its own record lists a doubt.", "r²SCAN": 8.09, "PBEsol": 7.66, "RPBE": 7.29, "optB86b-vdW": 7.59}, {"member": "Ag", "note": "In its lowest form the guest has taken a host atom's site, and pushed that atom out. Its own record lists a doubt.", "r²SCAN": 10.07, "PBEsol": 9.41, "RPBE": 9.17, "optB86b-vdW": 9.38}, {"member": "Cd", "note": "In its lowest form the guest has taken a host atom's site, and pushed that atom out. Its own record lists a doubt.", "r²SCAN": 10.8, "PBEsol": 11.26, "RPBE": 10.35, "optB86b-vdW": 10.9}, {"member": "In", "note": "In its lowest form the guest has taken a host atom's site, and pushed that atom out. Its own record lists a doubt.", "r²SCAN": 10.8, "PBEsol": 11.26, "RPBE": 10.43, "optB86b-vdW": 10.95}, {"member": "Sn", "note": "In its lowest form the guest has taken a host atom's site, and pushed that atom out. Its own record lists a doubt.", "r²SCAN": 11.47, "PBEsol": 10.98, "RPBE": 10.55, "optB86b-vdW": 10.9}, {"member": "Sb", "note": "In its lowest form the guest has taken a host atom's site, and pushed that atom out. Its own record lists a doubt.", "r²SCAN": 10.9, "PBEsol": 10.6, "RPBE": 10.07, "optB86b-vdW": 10.5}, {"member": "Ta", "note": "In its lowest form the guest has taken a host atom's site, and pushed that atom out. Its own record lists a doubt.", "r²SCAN": 7.0, "PBEsol": 7.23, "RPBE": 6.56, "optB86b-vdW": 6.96}, {"member": "W", "note": "In its lowest form the guest has taken a host atom's site, and pushed that atom out. Its own record lists a doubt.", "r²SCAN": 8.81, "PBEsol": 8.85, "RPBE": 8.21, "optB86b-vdW": 8.61}, {"member": "Re", "note": "Its own record lists a doubt.", "r²SCAN": 8.36, "PBEsol": 8.09, "RPBE": 7.61, "optB86b-vdW": 7.97}, {"member": "Os", "note": "Its own record lists a doubt.", "r²SCAN": 8.39, "PBEsol": 8.01, "RPBE": 7.58, "optB86b-vdW": 7.94}, {"member": "Ir", "note": "Its own record lists a doubt.", "r²SCAN": 8.5, "PBEsol": 8.13, "RPBE": 7.71, "optB86b-vdW": 8.09}, {"member": "Pt", "note": "In its lowest form the guest has taken a host atom's site, and pushed that atom out. Its own record lists a doubt.", "r²SCAN": 8.1, "PBEsol": 7.88, "RPBE": 7.32, "optB86b-vdW": 7.73}, {"member": "Au", "note": "In its lowest form the guest has taken a host atom's site, and pushed that atom out. Its own record lists a doubt.", "r²SCAN": 9.55, "PBEsol": 9.08, "RPBE": 8.68, "optB86b-vdW": 9.0}], "agreement": {"margin": 0.05, "PBEsol against r²SCAN": {"on_each_member's_sign": {"agree": 32, "disagree": 0}, "on_each_pair's_order": {"agree": 461, "disagree": 19, "too_close_to_tell": 16}, "mean_difference": -0.245, "mean_absolute_difference_as_percent_of_the_mean_size": 5.3, "mean_absolute_difference_in_changes_between_members_as_percent_of_their_mean_size": 17.3}, "RPBE against r²SCAN": {"on_each_member's_sign": {"agree": 32, "disagree": 0}, "on_each_pair's_order": {"agree": 479, "disagree": 7, "too_close_to_tell": 10}, "mean_difference": -0.561, "mean_absolute_difference_as_percent_of_the_mean_size": 7.8, "mean_absolute_difference_in_changes_between_members_as_percent_of_their_mean_size": 12.2}, "optB86b-vdW against r²SCAN": {"on_each_member's_sign": {"agree": 32, "disagree": 0}, "on_each_pair's_order": {"agree": 471, "disagree": 7, "too_close_to_tell": 18}, "mean_difference": -0.333, "mean_absolute_difference_as_percent_of_the_mean_size": 4.9, "mean_absolute_difference_in_changes_between_members_as_percent_of_their_mean_size": 12.2}}}, {"quantity": "the migration barrier as an interstitial, along the easiest direction, in eV", "methods_and_checks": ["Calculated in the DFT code at 0 K, at r²SCAN's structures, which began from a learned potential's search. The other methods are single points. Interstitials' barriers in compounds haven't been checked against measurements."], "members": [{"member": "Li", "note": "Its own record lists a doubt.", "r²SCAN": 2.69, "PBEsol": 2.99, "RPBE": 2.6, "optB86b-vdW": 2.84}, {"member": "Be", "note": "Its own record lists a doubt.", "r²SCAN": 3.38, "PBEsol": 3.12, "RPBE": 2.82, "optB86b-vdW": 3.06}, {"member": "Na", "note": "In its lowest form the guest has taken a host atom's site, and pushed that atom out. Its own record lists a doubt.", "r²SCAN": 1.53, "PBEsol": 2.08, "RPBE": 2.01, "optB86b-vdW": 1.92}, {"member": "Mg", "note": "Its own record lists a doubt.", "r²SCAN": 1.74, "PBEsol": 2.42, "RPBE": 2.08, "optB86b-vdW": 2.18}, {"member": "Al", "note": "Its own record lists a doubt.", "r²SCAN": 2.44, "PBEsol": 2.46, "RPBE": 2.04, "optB86b-vdW": 2.35}, {"member": "Si", "note": "Its own record lists a doubt.", "r²SCAN": 1.85, "PBEsol": 1.73, "RPBE": 1.39, "optB86b-vdW": 1.6}, {"member": "Ti", "note": "Its own record lists a doubt.", "r²SCAN": 1.75, "PBEsol": 1.45, "RPBE": 1.42, "optB86b-vdW": 1.47}, {"member": "V", "note": "Its own record lists a doubt.", "r²SCAN": 2.79, "PBEsol": 3.1, "RPBE": 2.72, "optB86b-vdW": 2.93}, {"member": "Cr", "note": "Its own record lists a doubt.", "r²SCAN": 3.41, "PBEsol": 4.1, "RPBE": 3.52, "optB86b-vdW": 3.81}, {"member": "Fe", "note": "Its own record lists a doubt.", "r²SCAN": 3.59, "PBEsol": 4.17, "RPBE": 3.56, "optB86b-vdW": 3.85}, {"member": "Co", "note": "Its own record lists a doubt.", "r²SCAN": 3.05, "PBEsol": 3.4, "RPBE": 2.86, "optB86b-vdW": 3.14}, {"member": "Ni", "note": "Its own record lists a doubt.", "r²SCAN": 2.47, "PBEsol": 2.65, "RPBE": 2.2, "optB86b-vdW": 2.45}, {"member": "Cu", "note": "Its own record lists a doubt.", "r²SCAN": 2.0, "PBEsol": 1.8, "RPBE": 1.53, "optB86b-vdW": 1.73}, {"member": "Zn", "note": "Its own record lists a doubt.", "r²SCAN": 1.58, "PBEsol": 1.91, "RPBE": 1.75, "optB86b-vdW": 1.79}, {"member": "Ga", "note": "In its lowest form the guest has taken a host atom's site, and pushed that atom out. Its own record lists a doubt.", "r²SCAN": 2.04, "PBEsol": 2.28, "RPBE": 2.16, "optB86b-vdW": 2.19}, {"member": "Ge", "note": "In its lowest form the guest has taken a host atom's site, and pushed that atom out. Its own record lists a doubt.", "r²SCAN": 2.91, "PBEsol": 3.2, "RPBE": 2.95, "optB86b-vdW": 3.06}, {"member": "Nb", "note": "In its lowest form the guest has taken a host atom's site, and pushed that atom out. Its own record lists a doubt.", "r²SCAN": 2.56, "PBEsol": 2.69, "RPBE": 2.5, "optB86b-vdW": 2.58}, {"member": "Ru", "note": "Its own record lists a doubt.", "r²SCAN": 2.53, "PBEsol": 2.9, "RPBE": 2.48, "optB86b-vdW": 2.67}, {"member": "Rh", "note": "Its own record lists a doubt.", "r²SCAN": 1.81, "PBEsol": 2.16, "RPBE": 1.78, "optB86b-vdW": 1.95}, {"member": "Pd", "note": "In its lowest form the guest has taken a host atom's site, and pushed that atom out. Its own record lists a doubt.", "r²SCAN": 2.2, "PBEsol": 2.44, "RPBE": 2.29, "optB86b-vdW": 2.4}, {"member": "Ag", "note": "In its lowest form the guest has taken a host atom's site, and pushed that atom out. Its own record lists a doubt.", "r²SCAN": 2.55, "PBEsol": 3.05, "RPBE": 2.66, "optB86b-vdW": 2.87}, {"member": "Cd", "note": "In its lowest form the guest has taken a host atom's site, and pushed that atom out. Its own record lists a doubt.", "r²SCAN": 2.75, "PBEsol": 2.59, "RPBE": 2.57, "optB86b-vdW": 2.6}, {"member": "In", "note": "In its lowest form the guest has taken a host atom's site, and pushed that atom out. Its own record lists a doubt.", "r²SCAN": 3.13, "PBEsol": 2.84, "RPBE": 3.03, "optB86b-vdW": 2.88}, {"member": "Sn", "note": "In its lowest form the guest has taken a host atom's site, and pushed that atom out. Its own record lists a doubt.", "r²SCAN": 2.85, "PBEsol": 3.11, "RPBE": 2.7, "optB86b-vdW": 2.92}, {"member": "Sb", "note": "In its lowest form the guest has taken a host atom's site, and pushed that atom out. Its own record lists a doubt.", "r²SCAN": 3.51, "PBEsol": 3.59, "RPBE": 3.21, "optB86b-vdW": 3.43}, {"member": "Ta", "note": "In its lowest form the guest has taken a host atom's site, and pushed that atom out. Its own record lists a doubt.", "r²SCAN": 2.5, "PBEsol": 2.19, "RPBE": 2.26, "optB86b-vdW": 2.21}, {"member": "W", "note": "In its lowest form the guest has taken a host atom's site, and pushed that atom out. Its own record lists a doubt.", "r²SCAN": 2.43, "PBEsol": 2.56, "RPBE": 2.38, "optB86b-vdW": 2.45}, {"member": "Re", "note": "Its own record lists a doubt.", "r²SCAN": 3.44, "PBEsol": 3.82, "RPBE": 3.39, "optB86b-vdW": 3.63}, {"member": "Os", "note": "Its own record lists a doubt.", "r²SCAN": 2.95, "PBEsol": 3.21, "RPBE": 2.84, "optB86b-vdW": 2.98}, {"member": "Ir", "note": "Its own record lists a doubt.", "r²SCAN": 2.11, "PBEsol": 2.46, "RPBE": 2.07, "optB86b-vdW": 2.22}, {"member": "Pt", "note": "In its lowest form the guest has taken a host atom's site, and pushed that atom out. Its own record lists a doubt.", "r²SCAN": 2.84, "PBEsol": 3.05, "RPBE": 2.82, "optB86b-vdW": 2.95}, {"member": "Au", "note": "In its lowest form the guest has taken a host atom's site, and pushed that atom out. Its own record lists a doubt.", "r²SCAN": 3.22, "PBEsol": 3.44, "RPBE": 3.07, "optB86b-vdW": 3.29}], "agreement": {"margin": 0.05, "all methods": {"on_each_member's_sign": {"agree": 32, "disagree": 0}, "on_each_pair's_order": {"agree": 405, "disagree": 48, "too_close_to_tell": 43}}, "PBEsol against r²SCAN": {"on_each_member's_sign": {"agree": 32, "disagree": 0}, "on_each_pair's_order": {"agree": 424, "disagree": 38, "too_close_to_tell": 34}, "mean_difference": 0.199, "mean_absolute_difference_as_percent_of_the_mean_size": 11.7, "mean_absolute_difference_in_changes_between_members_as_percent_of_their_mean_size": 45.5}, "RPBE against r²SCAN": {"on_each_member's_sign": {"agree": 32, "disagree": 0}, "on_each_pair's_order": {"agree": 434, "disagree": 24, "too_close_to_tell": 38}, "mean_difference": -0.0919, "mean_absolute_difference_as_percent_of_the_mean_size": 7.1, "mean_absolute_difference_in_changes_between_members_as_percent_of_their_mean_size": 35.9}, "optB86b-vdW against r²SCAN": {"on_each_member's_sign": {"agree": 32, "disagree": 0}, "on_each_pair's_order": {"agree": 431, "disagree": 24, "too_close_to_tell": 41}, "mean_difference": 0.0563, "mean_absolute_difference_as_percent_of_the_mean_size": 7.0, "mean_absolute_difference_in_changes_between_members_as_percent_of_their_mean_size": 34.4}}}]}